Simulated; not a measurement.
{"formula": "Ni5SnS2", "space_group": "I4/mmm", "property": "orbital make-up of the electronic states", "method": {"name": "r²SCAN+rVV10, with Löwdin's projections of the states", "program": "our DFT code", "known_error": "In our tests on 61 crystals, our DFT code and VASP agreed within 0.05 eV on a centre and 1 point on a share nine times in ten, but another choice of orbitals often changes a share by 10 to 60% of itself, and typically moves a centre by 0.1 eV, or by 0.3 for an early metal's d and 0.7 for a metal's p."}, "notes": ["Our DFT code projects the states on free atoms' orbitals, made orthogonal by Löwdin's method, and our own script averages over energy, so counts and shares are approximate.", "A shell's centre is the mean energy of the middle 80% of its filled states, over all its element's atoms, and its marks are the means around their 10% and 90% points. Its count includes its share of the bonds, so a formally empty shell has one too.", "Energies are from the Fermi level, and states are counted down to −12 eV, or −17 for Sn 5s, Sn 5p and S 3p. A shell may have gaps between its marks, so its centre is a mean and needn't be a level. Weight in a distant band can pull a mark far out, and the centre too.", "Densities of states are of both spins, and are converged to about 5%, except beside narrow peaks and in dips. Those at the Fermi level are averaged over about 0.1 eV, so beside a steep edge they take in its tail.", "The rest of the states lies in shells that aren't named, such as most elements' outer s, or in no orbital, as between the atoms. Most metals' empty p shells aren't projected on, so their neighbours' counts and shares take in part of that weight.", "These states are calculated without spin–orbit coupling, which would split Sn 5p."], "caution": "The crystal's structure or ground state is in some doubt; see the notes after the results.", "structure": {"cell": {"a": 3.635, "c": 17.271}, "sites": [["Ni", "2a", 0, 0, 0], ["Ni", "8g", 0, 0.5, 0.1092], ["Sn", "2b", 0, 0, 0.5], ["S", "4e", 0, 0, 0.1796]], "relaxed_in": "r²SCAN+rVV10", "starting_structure": "a guess, made by putting other elements into a known structure and scaling its cell"}, "values": {"filled_shells": {"Ni 3d": {"electrons_per_atom": 8.8, "centre_eV": -2.23, "lower_mark_eV": -4.4, "upper_mark_eV": -1.0}, "Sn 5s": {"electrons_per_atom": 1.4, "centre_eV": -9.04, "lower_mark_eV": -10.8, "upper_mark_eV": -3.2}, "Sn 5p": {"electrons_per_atom": 3.0, "centre_eV": -4.87, "lower_mark_eV": -7.3, "upper_mark_eV": -2.3}, "S 3p": {"electrons_per_atom": 4.5, "centre_eV": -4.58, "lower_mark_eV": -6.4, "upper_mark_eV": -1.1}}, "states_at_the_fermi_level_per_eV_per_atom": 0.41, "mean_states_per_eV_per_atom_in_ranges_from_the_fermi_level": {"−1.5 to 0 eV": 1.11, "−0.3 to 0 eV": 0.47, "0 to 0.3 eV": 0.57, "0 to 1.5 eV": 0.52}, "shares_at_the_fermi_level_percent": {"Ni 3d": 66, "S 3p": 23, "Sn 5p": 5, "the rest": 5}, "states_at_the_fermi_level_per_eV_per_atom_of_its_element": {"Ni 3d": 0.43, "Sn 5s": 0.011, "Sn 5p": 0.17, "S 3p": 0.37}}, "ground_state": {"method": "r²SCAN+rVV10", "program": "our DFT code", "energy_above_hull_meV_per_atom": 24, "magnetic_order": "antiferromagnetic", "kind_of_order_is_decided_in_this_method": false}, "notes_on_the_results": {"notes": ["Within 1.5 eV of the Fermi level the density of states, per eV and atom and averaged over about 0.1 eV, is highest (3.25) at the lower end of that range. Within 1.5 eV of the Fermi level it is lowest (0.13) at the upper end of that range.", "The remaining notes are on the crystal's structure and ground state.", "The magnetic order is undecided, since the lowest states are too close to rank with confidence. DFT often gives a metal weak moments that the real one lacks, so this one's may not be real."]}, "run_times": {"this_property": ["Our DFT code, r²SCAN+rVV10 single point with density of states (8 atoms, 10×10×10 k-mesh, 18×18×18 k-mesh for the density of states, spin-polarised): 1.7 min on 16 vCPUs (AMD EPYC)."]}}